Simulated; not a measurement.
{"property": "segregation of a dopant, solute or vacancy to a planar fault", "host": "AlN", "host_structure": "wurtzite", "fault": "prismatic stacking fault on (1 1 -2 0), with a shift of 1/2[1 -1 0 1]", "guest": "C on a site of N, at a charge of −1", "series": ["Guests on sites of N at the prismatic stacking fault on (1 1 -2 0), with a shift of 1/2[1 -1 0 1] in wurtzite AlN"], "definition": "A segregation energy is that of the cell with the guest at a site, less that with it at the reference, 11.8 Å from the fault's middle. A negative one means that the fault binds the guest. The cell has a uniform background of opposite charge, and no free carriers. The record is for this charge alone, which needn't be the stable one.", "method": "r²SCAN, with plane waves and PAW, in a fixed periodic cell of 240 sites, in which the faults lie 23 Å apart and the guest 10.0 Å from its images. The learned potential PET-MAD, which knows no charge, relaxed 24 starts, with the guest or its neighbours pushed off each site. r²SCAN relaxed every atom, from each ideal site, shaken and without symmetry. The plane waves faded out smoothly about a cutoff of 510 eV, with Gaussian smearing of 0.01 eV, and energies are taken to zero width. The k-mesh was 2×2×1, shifted off Γ. The DFT code's search for lower electronic states ran on each final structure, and included magnetic ones. HSE06 and PBEsol repeated the main sites as single points on r²SCAN's structures, at 480 and 480 eV. The structures were scaled by 1.002 for PBEsol, which brings the pure host to that functional's own volume. There is no spin–orbit coupling, and no vibration or temperature. Neighbours are listed out to 2.30 Å, or to 1.22 times the nearest one's distance if that is more.", "known_errors": "No segregation energy has been checked against a measurement. Wider or longer cells moved ten guests' energies by 0.003 eV (3%) on average, and at most by 0.019. A search with about three times the starts, and harder shakes, changed one of 32 cases drawn at random by over 0.01 eV: an interstitial H, by 0.08. None of those guests had a lone pair.", "segregation_energy_on_the_site_nearest_the_fault's_middle_eV": {"r2SCAN": 0.061, "HSE06": 0.075, "PBEsol": 0.056}, "agreement": "The methods agree on the sign. They span 0.019, or 30% of their mean size.", "lowest_site_near_the_fault": {"height_ang": -2.43, "segregation_energy_eV": {"r2SCAN": -0.009, "HSE06": -0.004, "PBEsol": -0.004}}, "sites": [{"height_ang": -0.9, "segregation_energy_eV": {"r2SCAN": 0.061, "HSE06": 0.075, "PBEsol": 0.056}, "r2SCAN": {"without_the_guest": {"neighbours_ang": "1 Al at 1.845, 2 Al at 1.898, 1 Al at 1.947", "bader_charge_e": -2.49}, "neighbours_ang": "1 Al at 1.859, 1 Al at 1.897, 1 Al at 1.920, 1 Al at 1.965", "move_off_the_site_ang": 0.09, "bader_charge_e": -3.07, "gap_on_a_mesh_that_misses_the_band_edges_eV": 3.91}}, {"height_ang": -2.43, "segregation_energy_eV": {"r2SCAN": -0.009, "HSE06": -0.004, "PBEsol": -0.004}, "r2SCAN": {"without_the_guest": {"neighbours_ang": "1 Al at 1.863, 1 Al at 1.879, 2 Al at 1.892", "bader_charge_e": -2.51}, "neighbours_ang": "1 Al at 1.867, 1 Al at 1.881, 1 Al at 1.887, 1 Al at 1.901", "move_off_the_site_ang": 0.01, "bader_charge_e": -3.1, "gap_on_a_mesh_that_misses_the_band_edges_eV": 4.21}}, {"height_ang": -3.98, "segregation_energy_eV": {"r2SCAN": 0.022}, "r2SCAN": {"without_the_guest": {"neighbours_ang": "2 Al at 1.886, 2 Al at 1.898", "bader_charge_e": -2.5}, "neighbours_ang": "2 Al at 1.885, 1 Al at 1.893, 1 Al at 1.908", "move_off_the_site_ang": 0.02, "bader_charge_e": -3.09, "gap_on_a_mesh_that_misses_the_band_edges_eV": 4.14}}, {"height_ang": -5.53, "segregation_energy_eV": {"r2SCAN": -0.002}, "r2SCAN": {"without_the_guest": {"neighbours_ang": "3 Al at 1.889, 1 Al at 1.900", "bader_charge_e": -2.5}, "neighbours_ang": "3 Al at 1.887, 1 Al at 1.909", "move_off_the_site_ang": 0.02, "bader_charge_e": -3.09, "gap_on_a_mesh_that_misses_the_band_edges_eV": 4.08}}, {"height_ang": -10.19, "segregation_energy_eV": {"r2SCAN": 0.001}, "r2SCAN": {"without_the_guest": {"neighbours_ang": "3 Al at 1.888, 1 Al at 1.900", "bader_charge_e": -2.5}, "neighbours_ang": "3 Al at 1.887, 1 Al at 1.909", "move_off_the_site_ang": 0.02, "bader_charge_e": -3.09, "gap_on_a_mesh_that_misses_the_band_edges_eV": 3.96}}, {"height_ang": 11.75, "role": "the reference", "stands_at_eV": 0.0, "r2SCAN": {"without_the_guest": {"neighbours_ang": "3 Al at 1.888, 1 Al at 1.900", "bader_charge_e": -2.5}, "neighbours_ang": "3 Al at 1.887, 1 Al at 1.909", "move_off_the_site_ang": 0.02, "bader_charge_e": -3.09, "gap_on_a_mesh_that_misses_the_band_edges_eV": 3.95}}], "clean_fault_r2SCAN": {"energy_mJ_per_m2": 1136, "expansion_along_the_normal_ang": 0.19, "volume_for_each_site_ang3": 10.49}, "perfect_crystal_r2SCAN": {"space_group": "P6_3mc (186)", "unstrained_cell_to_which_the_indices_refer": {"a_ang": 3.107, "b_ang": 3.107, "c_ang": 4.979, "alpha": 90.0, "beta": 90.0, "gamma": 120.0}, "bulk_modulus_at_fixed_shape_and_sites_GPa": 211, "unstrained_gap_eV": 4.91}, "structures_r2SCAN": {"about": "The atoms are those nearest the guest, in Å from it, with z along the fault's normal.", "cell_ang": [[9.958, 0.0, 0.0], [0.0, 10.763, 0.0], [-2.489, 0.0, 23.493]], "at_a_height_of_-0.9_ang": ["C 0.000 0.000 0.000", "Al -0.579 0.800 -1.575", "Al -0.569 -0.148 1.803", "Al 1.916 -0.118 -0.016", "Al -0.545 -1.888 -0.024", "N 0.039 -2.042 1.807", "Al -2.965 -0.148 -0.020", "N 0.033 2.595 -1.605", "N -2.489 0.760 -1.596", "N -2.485 -0.118 1.829", "N 2.564 0.749 -1.567", "N 2.571 -0.098 1.801", "N 0.025 -0.127 -3.143", "N -2.461 -2.030 -0.012", "N 0.030 -2.840 -1.555", "N 2.554 -2.009 -0.019", "Al 1.927 -1.931 1.770", "N 0.033 0.734 3.349", "Al -0.548 3.395 -0.024"], "at_the_reference": ["C 0.000 0.000 0.000", "Al -0.571 0.899 1.557", "Al -0.571 0.899 -1.557", "Al -0.570 -1.799 0.000", "Al 1.909 0.000 0.000", "Al -2.983 0.000 0.000", "N -2.492 -1.830 0.000", "N -2.492 0.915 1.587", "N -2.492 0.915 -1.587", "N 2.553 -1.808 0.000", "N 2.553 0.905 1.568", "N 2.553 0.904 -1.568", "N 0.024 2.716 1.581", "N 0.024 2.716 -1.581", "N 0.024 -2.725 1.567", "N 0.024 -2.725 -1.567", "N 0.023 0.009 3.148", "N 0.023 0.009 -3.148"]}, "run_times": ["r²SCAN relaxation of the perfect crystal, in the DFT code (4 atoms): 10 s on 8 vCPUs (AMD EPYC).", "a search of a boundary's structures on the learned potential PET-MAD (60 atoms): 63 s on 16 vCPUs (AMD EPYC).", "r²SCAN relaxation of a fault, with single points of it and of the perfect crystal, in the DFT code (60 atoms): 410 s on 16 vCPUs (AMD EPYC).", "a search of a guest's sites and forms on the learned potential PET-MAD (240 atoms): 148 s on 16 vCPUs (AMD EPYC).", "r²SCAN runs of the wide cell without a guest, in the DFT code, 2 runs (240 atoms): 20 to 88 s each on 16 vCPUs (AMD EPYC, Intel Xeon).", "r²SCAN relaxation and single point of a guest at one site, in the DFT code, 6 runs (240 atoms): 326 to 480 s each on 16 vCPUs (Intel Xeon).", "HSE06 single points on r²SCAN's structures, in the DFT code (240 atoms): 1,447 s on 32 vCPUs (AMD EPYC 9755).", "PBEsol search for the perfect crystal's volume, in the DFT code (4 atoms): 4 s on 8 vCPUs (AMD EPYC).", "PBEsol single points on r²SCAN's structures, in the DFT code, 3 runs (240 atoms): 147 to 172 s each on 16 vCPUs (Intel Xeon)."]}